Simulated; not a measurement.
{"formula": "Rb2Be2Si6O15", "space_group": "Cmc2_1", "property": "orbital make-up of the electronic states", "method": {"name": "r²SCAN, with Löwdin's projections of the states", "program": "our DFT code", "known_error": "In our tests on 61 crystals, our DFT code and VASP agreed within 0.05 eV on a centre and 1 point on a share nine times in ten, but another choice of orbitals often changes a share by 10 to 60% of itself, and typically moves a centre by 0.1 eV, or by 0.3 for an early metal's d and 0.7 for a metal's p."}, "notes": ["Our DFT code projects the states on free atoms' orbitals, made orthogonal by Löwdin's method, and our own script averages over energy, so counts and shares are approximate.", "A shell's centre is the mean energy of the middle 80% of its filled states, over all its element's atoms, and its marks are the means around their 10% and 90% points. Its count includes its share of the bonds, so a formally empty shell has one too.", "What a shell has below the lowest energy that is counted, as in the 2s bands of N, O and F, is left out, so its count can be short.", "Energies are from the valence-band top, and states are counted down to −12 eV, or −17 for Rb 4p. A shell may have gaps between its marks, so its centre is a mean and needn't be a level. Weight in a distant band can pull a mark far out, and the centre too.", "The shares of the highest filled and the lowest empty state are means over any states that are degenerate with them. Those within 0.3 eV can differ, since a flatter band nearby can outweigh that state.", "These states are calculated without spin–orbit coupling, which would split Rb 4p.", "The remaining notes are on the crystal's structure and ground state.", "The gap in r²SCAN is typically 20 to 30% too narrow, by our tests."], "caution": "Some of these results are doubtful; see the notes after them.", "structure": {"cell": {"a": 7.515, "b": 15.518, "c": 11.589}, "sites": [["Rb", "4a", 0, 0.0937, 0], ["Rb", "4a", 0, 0.2424, 0.2813], ["Be", "8b", 0.1506, 0.3796, 0.6461], ["Si", "4a", 0, 0.3519, 0.8831], ["Si", "4a", 0, 0.451, 0.4201], ["Si", "8b", 0.2081, 0.0539, 0.7279], ["Si", "8b", 0.21, 0.207, 0.5516], ["O", "4a", 0, 0.0723, 0.7626], ["O", "4a", 0, 0.1961, 0.517], ["O", "4a", 0, 0.3539, 0.7449], ["O", "4a", 0, 0.4025, 0.5421], ["O", "4a", 0, 0.4467, 0.9392], ["O", "8b", 0.1773, 0.4241, 0.3458], ["O", "8b", 0.1791, 0.3033, 0.9299], ["O", "8b", 0.232, 0.0409, 0.1816], ["O", "8b", 0.2334, 0.372, 0.136], ["O", "8b", 0.2409, 0.2032, 0.108]], "relaxed_in": "r²SCAN", "starting_structure": "a guess, made by putting other elements into another crystal's structure, and relaxing or resizing it with learned potentials"}, "values": {"filled_shells": {"Rb 4p": {"electrons_per_atom": 6.0, "centre_eV": -8.24, "lower_mark_eV": -8.4, "upper_mark_eV": -7.6}, "Si 3p": {"electrons_per_atom": 0.9, "centre_eV": -4.81, "lower_mark_eV": -7.4, "upper_mark_eV": -1.9}, "O 2p": {"electrons_per_atom": 5.2, "centre_eV": -2.89, "lower_mark_eV": -6.8, "upper_mark_eV": -0.6}}, "shares_within_0.3_eV_of_the_valence_band_top_percent": {"O 2p": 97, "Si 3p": 1, "the rest": 2}, "shares_within_0.3_eV_of_the_conduction_band_bottom_percent": {"Si 3p": 2, "O 2p": 2, "the rest": 95}, "shares_of_the_highest_filled_state_percent": {"O 2p": 98, "Si 3p": 1, "the rest": 2}, "shares_of_the_lowest_empty_state_percent": {"Si 3p": 1, "O 2p": 1, "the rest": 98}}, "ground_state": {"method": "r²SCAN", "program": "our DFT code", "energy_above_hull_meV_per_atom": 3, "magnetic_order": "none"}, "notes_on_the_results": {"notes": ["The highest energy at which Rb 4p holds most of the states is −8.06 eV, with no empty range between that and the next filled states.", "The rest of the states lies in shells that aren't named, such as most elements' outer s, or in no orbital, as between the atoms. At the conduction-band bottom it is so large that the named shells are a poor description. Most metals' empty p shells aren't projected on, so their neighbours' counts and shares take in part of that weight."]}, "run_times": {"this_property": ["Our DFT code, r²SCAN single point with density of states (50 atoms, 48 k-points, 320-point k-mesh for the density of states): 99 s on 16 vCPUs (AMD EPYC)."]}}